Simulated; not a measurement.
{"property": "segregation of a dopant, solute or vacancy to a planar fault", "host": "SiC", "host_structure": "zinc-blende", "fault": "intrinsic stacking fault on (1 1 1)", "guest": "interstitial Cu, at a charge of +1", "series": ["Interstitials at the intrinsic stacking fault on (1 1 1) in zinc-blende SiC"], "definition": "A segregation energy is that of the cell with the guest at a site, less that with it at the reference, 11.6 Å from the fault's middle. A negative one means that the fault binds the guest. The cell has a uniform background of opposite charge, and no free carriers. The record is for this charge alone, which needn't be the stable one. The fault is polar: in r²SCAN an electron's potential energy steps by +0.244 eV across it, as the height rises towards the cation face. So a positive guest lies 0.244 eV higher anywhere below the fault, until free carriers screen the step. Its energies are shifted to count from the crystal on the other side, with the repeated cell's own field taken out. Every method takes r²SCAN's step, so they agree more than they otherwise would. ", "method": "r²SCAN in VASP 6.6.1, with plane waves and PAW, in a fixed periodic cell of 264 sites, in which the faults lie 28 Å apart and the guest 10.7 Å from its images. The learned potential PET-MAD, which knows no charge, relaxed 37 starts, in the empty spheres and bonds near the fault and far from it. r²SCAN relaxed every atom from 20 starts, among them the potential's lowest forms, shaken and without symmetry. It took the PAW files C, Si and Cu, and our own optimiser moved the atoms. Any Bader charges are critic2's, on VASP's grid, and any moments are within the PAW spheres. The plane waves had a cutoff of 500 eV, with Gaussian smearing of 0.01 eV, and energies are taken to zero width. The k-mesh was 2×2×1, shifted off Γ. Each final structure was run with and without spin, unless it had closed shells and a gap of over 0.4 eV, and the lower state kept. HSE06 and PBEsol repeated the main sites as single points on r²SCAN's structures, at 500 and 500 eV. The structures were scaled by 1.001 for PBEsol, which brings the pure host to that functional's own volume. HSE06 began from r²SCAN's spin, at the one k-point (¼, ¼, ¼) and with a coarser grid for the orbitals, and its energies add r²SCAN's change from those to its own mesh and grid. There is no spin–orbit coupling, and no vibration or temperature. Neighbours are listed out to 2.30 Å, or to 1.22 times the nearest one's distance if that is more. The clean fault's and the perfect crystal's values are from smaller cells, with their own meshes and cutoffs. VASP's warning BRMIX is harmless where it comes from starting a charged cell with neutral atoms' densities.", "known_errors": "No segregation energy has been checked against a measurement. Wider or longer cells moved ten guests' energies by 0.003 eV (3%) on average, and at most by 0.019. A search with about three times the starts, and harder shakes, changed one of 32 cases drawn at random by over 0.01 eV: an interstitial H, by 0.08. None of those guests had a lone pair. Any checks and tests that are quoted were made in another program, our DFT code, on like cells. On 33 cases in semiconductors, the two programs' segregation energies differed on average by 0.005 eV (2%) in r²SCAN and 0.004 (2%) in HSE06, and at most by 0.04 of 1.5 eV.", "segregation_energy_on_the_lowest_site_found_in_the_fault's_own_layers_eV": {"r2SCAN": 0.384, "HSE06": 0.335, "PBEsol": 0.366}, "agreement": "The methods agree on the sign. They span 0.049, or 14% of their mean size.", "lowest_site_near_the_fault": {"height_ang": 4.11, "segregation_energy_eV": {"r2SCAN": 0.018, "HSE06": 0.012, "PBEsol": 0.021}}, "sites": [{"height_ang": -0.9, "segregation_energy_eV": {"r2SCAN": 0.505}, "r2SCAN": {"neighbours_ang": "3 C at 1.952, 3 Si at 2.284, 3 Si at 2.308", "bader_charge_e": 0.3, "gap_on_a_mesh_that_misses_the_band_edges_eV": 2.09}}, {"height_ang": 1.62, "segregation_energy_eV": {"r2SCAN": 0.384, "HSE06": 0.335, "PBEsol": 0.366}, "r2SCAN": {"neighbours_ang": "3 C at 1.952, 3 Si at 2.281, 3 Si at 2.310", "bader_charge_e": 0.3, "gap_on_a_mesh_that_misses_the_band_edges_eV": 2.2}}, {"height_ang": -3.48, "segregation_energy_eV": {"r2SCAN": 0.24}, "r2SCAN": {"neighbours_ang": "2 C at 1.966, 2 C at 1.969, 3 Si at 2.296, 3 Si at 2.308", "bader_charge_e": 0.3, "gap_on_a_mesh_that_misses_the_band_edges_eV": 2.04}}, {"height_ang": 3.5, "segregation_energy_eV": {"r2SCAN": 1.667}, "r2SCAN": {"neighbours_ang": "1 Si at 2.067, 3 Si at 2.089, 2 C at 2.195, 1 C at 2.200, 1 C at 2.234, 2 C at 2.239", "bader_charge_e": 0.2, "gap_on_a_mesh_that_misses_the_band_edges_eV": 2.18}}, {"height_ang": -4.08, "segregation_energy_eV": {"r2SCAN": 1.85}, "r2SCAN": {"neighbours_ang": "1 Si at 2.080, 3 Si at 2.086, 3 C at 2.206, 3 C at 2.226", "bader_charge_e": 0.2, "gap_on_a_mesh_that_misses_the_band_edges_eV": 1.96}}, {"height_ang": 4.11, "segregation_energy_eV": {"r2SCAN": 0.018, "HSE06": 0.012, "PBEsol": 0.021}, "r2SCAN": {"neighbours_ang": "3 C at 1.963, 1 C at 1.979, 3 Si at 2.293, 3 Si at 2.308", "bader_charge_e": 0.3, "gap_on_a_mesh_that_misses_the_band_edges_eV": 2.19}}, {"height_ang": -11.01, "segregation_energy_eV": {"r2SCAN": 0.247}, "r2SCAN": {"neighbours_ang": "4 C at 1.967, 3 Si at 2.299, 3 Si at 2.303", "bader_charge_e": 0.3, "gap_on_a_mesh_that_misses_the_band_edges_eV": 1.9}}, {"height_ang": 11.63, "role": "the reference", "stands_at_eV": 0.0, "r2SCAN": {"neighbours_ang": "4 C at 1.967, 3 Si at 2.299, 3 Si at 2.303", "bader_charge_e": 0.3, "gap_on_a_mesh_that_misses_the_band_edges_eV": 1.98}}, {"height_ang": -13.53, "segregation_energy_eV": {"r2SCAN": 0.245}, "r2SCAN": {"neighbours_ang": "4 C at 1.968, 3 Si at 2.299, 3 Si at 2.303", "bader_charge_e": 0.3, "gap_on_a_mesh_that_misses_the_band_edges_eV": 1.92}}, {"height_ang": 13.54, "segregation_energy_eV": {"r2SCAN": 1.627}, "r2SCAN": {"neighbours_ang": "1 Si at 2.075, 3 Si at 2.087, 2 C at 2.202, 1 C at 2.208, 1 C at 2.226, 2 C at 2.232", "bader_charge_e": 0.2, "gap_on_a_mesh_that_misses_the_band_edges_eV": 1.85}}], "clean_fault_r2SCAN": {"energy_mJ_per_m2": 17.3, "expansion_along_the_normal_ang": 0.017, "volume_for_each_site_ang3": 10.32}, "perfect_crystal_r2SCAN": {"space_group": "F-43m (216)", "unstrained_cell_to_which_the_indices_refer": {"a_ang": 4.354, "b_ang": 4.354, "c_ang": 4.354, "alpha": 90.0, "beta": 90.0, "gamma": 90.0}, "bulk_modulus_at_fixed_shape_and_sites_GPa": 228, "unstrained_gap_on_its_own_denser_mesh_eV": 1.73}, "structures_r2SCAN": {"about": "The atoms are those nearest the guest, in Å from it, with z along the fault's normal.", "cell_ang": [[9.236, -5.333, 0.0], [0.0, 10.665, 0.0], [0.0, 0.0, 27.668]], "at_a_height_of_1.62_ang": ["Cu 0.000 0.000 0.000", "C -1.606 -0.926 0.608", "C 1.607 -0.926 0.608", "C 0.000 1.856 0.608", "Si 0.000 -1.881 1.289", "Si -1.630 0.942 1.288", "Si 1.630 0.943 1.288", "Si -1.607 -0.926 -1.375", "Si 1.607 -0.926 -1.375", "Si 0.000 1.857 -1.375", "C 0.000 -1.788 -1.954", "C -1.550 0.896 -1.954", "C 1.550 0.896 -1.954"], "at_the_reference": ["Cu 0.000 0.000 0.000", "C -0.001 1.851 0.663", "C 1.603 -0.928 0.662", "C 0.000 -0.002 -1.968", "C -1.605 -0.927 0.662", "Si 0.000 1.875 -1.330", "Si -1.624 -0.939 -1.329", "Si 1.624 -0.939 -1.330", "Si -1.624 0.936 1.338", "Si 1.623 0.936 1.338", "Si -0.001 -1.876 1.338"]}, "run_times": ["r²SCAN relaxation of the perfect crystal, in VASP (2 atoms): 102 s on 16 vCPUs (AMD EPYC).", "r²SCAN relaxation of a fault, with single points of it and of the perfect crystal, in VASP, 2 runs (22 to 40 atoms): 481 to 1,114 s each on 32 vCPUs (AMD EPYC).", "a search of a guest's sites and forms on the learned potential PET-MAD (264 atoms): 447 s on 16 vCPUs (AMD EPYC).", "r²SCAN runs of the wide cell without a guest, in VASP, 2 runs (264 atoms): 744 to 3,918 s each on 32 vCPUs (AMD EPYC, Intel Xeon).", "r²SCAN relaxation and single point of a guest at one site, in VASP, 20 runs (265 atoms): 3,439 to 14,862 s each on 32 vCPUs (AMD EPYC, Intel Xeon).", "HSE06 single points on r²SCAN's structures, in VASP, 3 runs (265 atoms): 1,669 to 3,149 s each on 32 vCPUs (AMD EPYC, Intel Xeon).", "PBEsol search for the perfect crystal's volume, in VASP (2 atoms): 15 s on 16 vCPUs (AMD EPYC).", "PBEsol single points on r²SCAN's structures, in VASP, 3 runs (265 atoms): 797 to 1,564 s each on 32 vCPUs (AMD EPYC)."]}